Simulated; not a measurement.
{"material": "Cmcm V₂B₃(010) on P4/ncc Sr₃SiO₅(101)", "family": "metals on semiconductors and insulators", "design": {"substrate": "Sr3SiO5", "film": "V2B3", "fit": 1}, "method": "One abrupt interface between two stoichiometric slabs in vacuum, at 0 K, with the film strained to the substrate. Indices are on the axes of each space group's standard setting. Each crystal was relaxed beforehand in r²SCAN+rVV10 in VASP. The learned potential PET-MAD ranked its faces and endings, and with D3 chose the arrangement, and but for magnetic metals and some other magnets set the film's thinning and inner displacements and each slab's far face, which DFT holds as they are. r²SCAN+rVV10 in our DFT code (PAW, 480 eV, dipole correction) relaxed up to 6 Å on each side of the interface, and the same atoms of each slab alone, for up to three pairs of endings. The values are those of the pair with the highest work of separation less the cost of its two cuts, which is the potential's less what the bare slabs gain in DFT. Band edges are those of the unstrained bulk crystals in HSE06, plus any spin–orbit shift from r²SCAN in VASP, lined up by the atoms' potentials in each slab's middle, and followed to the interface along any field there.", "check_against_measurements": {"summary": "The barriers were compared with published measurements on 249 pairs, whatever face was measured and with a pair's two barriers related by its measured gap, and were 0.45 eV off for electrons and 0.53 for holes (root mean square), with the largest misses on wide gaps. Their differences between two substrates under one metal beat predicting none, though for electrons only narrowly without the gaps of over 5 eV, but those between two metals on one substrate didn't: they were 0.44 eV off against 0.38, though 70% of those measured at 0.2 eV or more had the right sign. The works were compared with those of 62 pairs, mostly from liquid drops on ceramics or glass and then raised by 28% (the median by which the solid metals' calculated surface energies exceed their liquids' measured surface tensions), and were 0.76 J/m² too high on average, most of all on nitrides, SiC and diamond, and their differences were worse than predicting none (1.04 against 0.54 J/m²). The dipole is unchecked. Where two metals' barriers were calculated to differ by 0.65 eV or more, the measured difference was typically a third of that, so a ranking of metals is the calculation's, and may not hold in real contacts. The 25 electron barriers that were calculated at 0.6 eV or less, with 1.5 eV or more for holes, were 0.5 eV too low on average. About a fifth of the library was added after this comparison: most of its magnets, ordered alloys and semimetals, every crystal of over 24 atoms, and those with Pr, Nd or a noble gas. Eleven electron barriers with those metals, seven of them Cr's, were then 0.77 eV off, or 0.43 without Cr on BN, which was 2.2 eV too low. Three more were stopped unfinished.", "properties": {"electron barrier": {"bar": "missed, with an error in a change of substrate of 0.63 eV, against a bar of 0.40 and 1.31 for predicting no change", "least_change_taken_as_resolved": "0.65 eV"}, "hole barrier": {"bar": "missed, with an error in a change of substrate of 0.80 eV, against a bar of 0.40 and 1.71 for predicting no change", "least_change_taken_as_resolved": "0.8 eV"}}, "failed": {"a barrier's change between two metals on one substrate": "an error of 0.44 eV, against a bar of 0.40 and 0.38 for predicting no change", "work of separation": "an error in a change of 1.04 J/m², against a bar of 0.45 and 0.54 for predicting no change"}}, "known_limit": "Against measurements of liquid metals on crystals with a gap, this method's works of separation did worse than predicting no change. They are those of ideal, clean faces, and can be many times the measured ones, above all on diamond, SiC and nitrides.", "warnings": ["Only those faces of Sr₃SiO₅ that have small cells were tried, so it may have one of lower energy.", "Nothing tests how far the two crystals would react in time, or whether this interface could be grown. Other faces, endings or oxygen contents can give very different values."], "caution": "Some of these results are doubtful; see the notes after them.", "substrate": {"formula": "Sr3SiO5", "space_group": "P4/ncc", "lattice_lengths_A": [6.902, 6.902, 10.787], "face": "(101)", "cells_in_the_ending": 1, "outer_planes_before_relaxing": "O₃, Sr₂O at 1.1 Å, Sr₂Si₂O₂ at 1.4 Å, Sr₂O at 1.8 Å (the cut goes through a plane of O₄, and leaves it partly filled, with O₃)", "on_the_relaxed_bare_face": "each element's outermost atom lies at a depth of 0.0 Å for O, 0.5 Å for Sr and 1.0 Å for Si", "hse06_gap_eV": 5.61, "r2scan_rvv10_gap_without_spin_orbit_coupling_eV": 4.64, "spin_orbit_coupling_included": true, "bare_ionisation_energy_eV": 5.81, "bare_electron_affinity_eV": 0.19}, "film": {"formula": "V2B3", "space_group": "Cmcm", "lattice_lengths_A": [3.02, 18.328, 2.968], "face": "(010)", "cells_in_the_ending": 1, "outer_planes_before_relaxing": "V, B at 0.7 Å, B at 1.6 Å, V at 2.5 Å", "on_the_relaxed_bare_face": "each element's outermost atom lies at a depth of 0.0 Å for V and 0.6 Å for B", "note": "The lattice lengths are the unstrained crystal's, and the bare levels the strained film's.", "bare_work_function_eV": 4.2}, "fit": "10 cells of V₂B₃(010) on 1 of Sr₃SiO₅(101), with [201] along [010], in 88.4 Å² and 326 atoms; the film is strained by +2.6% and −3.9% in the plane and +0.3% along its normal", "values": {"electron_barrier_eV": 1.85, "hole_barrier_eV": 3.77, "work_of_separation_J_per_m2": 1.86, "shortest_distance_across_A": 1.78, "interface_dipole_eV": 2.16}, "standard_errors": {}, "definitions": {"electron_barrier_eV": "The substrate's conduction edge less the Fermi level.", "hole_barrier_eV": "The Fermi level less the substrate's valence edge.", "work_of_separation_J_per_m2": "The energy to part the interface into two relaxed slabs, with the film still strained.", "shortest_distance_across_A": "The shortest distance between an atom of the substrate and one of the film.", "interface_dipole_eV": "How far joining raises the film's levels against the substrate's, from where a common vacuum level puts them."}, "search": ["the learned potential PET-MAD, with D3's dispersion, relaxed 32 placings of 2 pairs of endings, and has a work of separation of 2.12 J/m² for this one", "Sr₃SiO₅ ends, before relaxing and in one cell of its face, in O₃, Sr₂O at 1.1 Å, Sr₂Si₂O₂ at 1.4 Å, Sr₂O at 1.8 Å (the cut goes through a plane of O₄, and leaves it partly filled, with O₃)", "V₂B₃ ends, before relaxing and in one cell of its face, in V, B at 0.7 Å, B at 1.6 Å, V at 2.5 Å"], "other_endings": ["in the same DFT with Sr₃SiO₅ ending in O₂, O at 0.5 Å, Sr₂O at 1.2 Å, Sr₂Si₂O₂ at 1.6 Å (the cut goes through a plane of O₄, and leaves it partly filled, with O₂), which ranks 0.06 J/m² behind: electron barrier 1.97 eV, hole barrier 3.64 eV, dipole +1.99 eV and work of separation 1.88 J/m², with a bare ionisation energy of 5.85 eV for Sr₃SiO₅ and V–O nearest across (its joined cell's furthest atom, of O, moved 1.05 Å)"], "bonding": "shortest distance across 1.78 Å (V–O, the film's atom first); contacts within 1.17 times their covalent radii and 0.7 Å of both atoms' shortest: V–O 7.9 per nm² at 1.78–2.44 Å, V–Sr 6.8 per nm² at 2.97–3.92 Å, B–Sr 1.1 per nm² at 3.16 Å", "structure": {"cell_A": [[6.902, 0.0, 0.0], [0.0, 12.807, 0.0], [0.0, 0.0, 51.2]], "symbols": "O O O Sr Sr O O Sr Si Si Sr O O Sr Sr O O O O O O Sr Sr O O Sr Si Si Sr O O Sr Sr O O O O O O Sr Sr O O Sr Si Si Sr O O Sr Sr O O O O O O Sr Sr O O Sr Si Si Sr O O Sr Sr O O O O O O Sr Sr O O Sr Si Si Sr O O Sr Sr O O O O O O Sr Sr O O Sr Si Si Sr O O Sr Sr O O O O O O Sr Sr O O Sr Si Si Sr O O Sr Sr O O O V B B V B B V B B V V B B V B B V B B V V B B V B B V B B V V B B V B B V B B V V B B V B B V B B V V B B V B B V B B V V B B V B B V B B V V B B V B B V B B V V B B V B B V B B V V B B V B B V B B V V B B V B B V B B V V B B V B B V B B V V B B V B B V B B V V B B V B B V B B V V B B V B B V B B V V B B V B B V B B V V B B V B B V B B V V B B V B B V B B V V B B V B B V B B V V B B V B B V B B V", "substrate_atoms": 126, "positions_from_the_learned_potential_A": [[4.91, 7.38, 6.76], [0.04, 10.2, 6.67], [1.44, 1.94, 6.86], [1.24, 4.51, 7.4], [4.88, 10.96, 7.16], [6.03, 0.42, 7.45], [2.39, 6.67, 7.42], [3.73, 1.69, 7.87], [0.07, 1.72, 7.74], [3.61, 7.8, 7.63], [0.26, 8.15, 7.53], [6.03, 3.08, 7.66], [3.04, 9.32, 7.64], [1.33, 11.63, 7.83], [4.84, 5.22, 8.14], [4.12, 7.47, 9.17], [3.43, 12.4, 8.84], [0.6, 1.48, 9.28], [2.82, 3.83, 9.08], [0.01, 5.54, 9.19], [5.65, 10.28, 9.47], [2.15, 6.47, 10.2], [5.64, 12.79, 10.19], [0.73, 8.53, 10.14], [4.46, 2.22, 10.41], [3.37, 9.83, 10.36], [3.46, 3.5, 10.57], [6.84, 9.91, 10.52], [6.85, 3.43, 10.67], [0.98, 11.16, 10.49], [4.25, 4.86, 10.97], [2.14, 0.49, 10.93], [5.6, 7.0, 10.97], [2.38, 3.06, 11.72], [3.45, 7.87, 11.87], [6.18, 9.65, 12.01], [4.18, 12.03, 12.04], [0.0, 1.0, 12.18], [1.08, 5.81, 12.33], [1.28, 8.33, 13.1], [4.73, 1.92, 13.1], [6.18, 3.95, 13.11], [2.38, 10.54, 13.4], [3.45, 5.43, 13.44], [0.0, 5.37, 13.48], [3.45, 11.77, 13.48], [0.0, 11.71, 13.52], [5.83, 6.59, 13.55], [2.73, 0.38, 13.85], [1.28, 2.4, 13.85], [4.73, 8.81, 13.85], [4.53, 11.32, 14.62], [3.45, 3.33, 14.78], [0.72, 5.11, 14.92], [2.73, 7.48, 14.94], [0.0, 9.26, 15.08], [5.83, 1.27, 15.24], [2.17, 10.19, 16.01], [5.62, 3.78, 16.01], [0.72, 12.21, 16.01], [4.53, 6.0, 16.31], [3.45, 0.89, 16.34], [3.45, 7.23, 16.38], [0.0, 0.82, 16.38], [0.0, 7.16, 16.43], [1.08, 2.05, 16.46], [4.18, 8.64, 16.76], [2.17, 4.26, 16.76], [5.62, 10.67, 16.76], [2.38, 6.78, 17.53], [3.45, 11.6, 17.69], [6.18, 0.56, 17.83], [4.18, 2.94, 17.85], [0.0, 4.72, 17.99], [1.08, 9.53, 18.15], [1.28, 12.05, 18.92], [4.73, 5.64, 18.92], [6.18, 7.67, 18.92], [2.38, 1.45, 19.22], [3.45, 9.15, 19.25], [0.0, 9.09, 19.29], [3.45, 2.68, 19.29], [0.0, 2.62, 19.33], [5.83, 10.31, 19.37], [2.73, 4.1, 19.66], [1.28, 6.12, 19.67], [4.73, 12.53, 19.67], [4.53, 2.24, 20.44], [3.45, 7.05, 20.59], [0.72, 8.83, 20.73], [2.73, 11.2, 20.76], [0.04, 0.2, 20.95], [5.74, 4.94, 21.25], [2.14, 1.1, 21.89], [5.62, 7.5, 21.82], [0.83, 3.19, 21.8], [4.44, 9.69, 22.22], [3.35, 4.62, 22.14], [3.45, 10.99, 22.2], [0.05, 4.55, 22.27], [6.84, 10.93, 22.21], [1.05, 5.84, 22.26], [4.28, 12.36, 22.48], [2.2, 8.07, 22.47], [5.67, 1.59, 22.54], [2.31, 10.78, 23.34], [3.54, 2.18, 23.79], [6.41, 4.24, 23.78], [4.06, 7.05, 23.71], [0.1, 8.38, 23.8], [0.56, 0.87, 24.15], [1.54, 2.93, 25.06], [4.97, 9.2, 24.79], [6.23, 11.39, 24.68], [2.75, 4.99, 24.62], [3.53, 12.62, 25.03], [6.87, 12.73, 25.35], [3.49, 6.35, 25.07], [0.24, 6.35, 25.12], [5.7, 0.75, 26.18], [2.46, 7.39, 25.81], [1.35, 9.74, 25.42], [4.83, 3.48, 25.44], [4.81, 5.99, 25.95], [3.52, 10.4, 26.15], [1.26, 12.3, 26.29], [5.6, 4.16, 44.53], [4.92, 6.08, 44.01], [0.08, 3.52, 43.04], [6.3, 5.44, 42.13], [0.08, 3.52, 41.31], [4.92, 6.08, 40.44], [5.6, 4.16, 39.58], [0.77, 4.8, 38.71], [0.08, 3.52, 37.77], [6.29, 5.44, 37.1], [0.08, 3.52, 35.46], [6.29, 5.44, 34.79], [5.61, 4.16, 33.85], [0.77, 4.8, 32.98], [5.6, 4.17, 32.13], [6.3, 5.44, 31.25], [4.22, 4.81, 30.41], [6.28, 5.44, 29.5], [5.58, 4.13, 28.54], [4.92, 6.07, 27.91], [0.08, 6.73, 44.53], [6.3, 8.64, 44.01], [1.46, 6.08, 43.04], [0.77, 8.0, 42.13], [1.46, 6.08, 41.31], [6.3, 8.64, 40.44], [0.08, 6.72, 39.58], [2.15, 7.36, 38.71], [1.46, 6.08, 37.77], [0.77, 8.0, 37.1], [1.46, 6.08, 35.46], [0.77, 8.0, 34.79], [0.08, 6.72, 33.85], [2.15, 7.36, 32.98], [0.08, 6.72, 32.12], [0.78, 8.0, 31.24], [5.6, 7.36, 30.4], [0.8, 8.0, 29.5], [0.09, 6.72, 28.52], [6.31, 8.68, 28.04], [2.84, 5.44, 44.53], [2.15, 7.36, 44.01], [4.23, 4.8, 43.04], [3.54, 6.72, 42.13], [4.23, 4.8, 41.31], [2.15, 7.36, 40.44], [2.84, 5.44, 39.58], [4.91, 6.08, 38.71], [4.22, 4.8, 37.77], [3.53, 6.72, 37.1], [4.22, 4.8, 35.46], [3.53, 6.72, 34.79], [2.84, 5.44, 33.85], [4.92, 6.08, 32.98], [2.85, 5.45, 32.12], [3.53, 6.73, 31.24], [1.46, 6.09, 30.41], [3.53, 6.73, 29.48], [2.82, 5.44, 28.57], [2.16, 7.36, 27.88], [5.6, 10.57, 44.53], [4.92, 12.49, 44.01], [0.08, 9.93, 43.04], [6.3, 11.85, 42.13], [0.08, 9.93, 41.31], [4.92, 12.49, 40.44], [5.6, 10.57, 39.58], [0.77, 11.21, 38.71], [0.08, 9.93, 37.77], [6.29, 11.85, 37.1], [0.08, 9.93, 35.46], [6.29, 11.85, 34.79], [5.61, 10.57, 33.85], [0.77, 11.21, 32.98], [5.61, 10.56, 32.14], [6.3, 11.84, 31.29], [4.23, 11.21, 30.44], [6.29, 11.84, 29.58], [5.63, 10.6, 28.59], [5.0, 12.58, 28.0], [1.46, 9.29, 44.53], [0.77, 11.21, 44.01], [2.84, 8.64, 43.04], [2.15, 10.57, 42.13], [2.84, 8.64, 41.31], [0.77, 11.21, 40.44], [1.46, 9.28, 39.58], [3.53, 9.93, 38.71], [2.84, 8.64, 37.77], [2.15, 10.57, 37.1], [2.84, 8.64, 35.46], [2.15, 10.57, 34.79], [1.46, 9.28, 33.85], [3.54, 9.93, 32.98], [1.47, 9.28, 32.13], [2.16, 10.56, 31.27], [0.09, 9.92, 30.43], [2.17, 10.56, 29.53], [1.49, 9.31, 28.54], [0.8, 11.3, 28.05], [4.22, 8.01, 44.53], [3.54, 9.93, 44.01], [5.61, 7.36, 43.04], [4.92, 9.28, 42.13], [5.61, 7.36, 41.31], [3.53, 9.93, 40.44], [4.22, 8.0, 39.58], [6.29, 8.64, 38.71], [5.6, 7.36, 37.77], [4.91, 9.29, 37.1], [5.61, 7.36, 35.46], [4.91, 9.28, 34.79], [4.23, 8.0, 33.85], [6.3, 8.64, 32.98], [4.22, 8.0, 32.12], [4.92, 9.28, 31.26], [2.85, 8.64, 30.39], [4.93, 9.3, 29.54], [4.24, 8.02, 28.56], [3.61, 10.02, 27.87], [0.08, 0.32, 44.53], [6.3, 2.24, 44.01], [1.46, 12.49, 43.04], [0.77, 1.6, 42.13], [1.46, 12.49, 41.31], [6.3, 2.24, 40.44], [0.08, 0.32, 39.58], [2.15, 0.96, 38.71], [1.46, 12.49, 37.77], [0.77, 1.6, 37.1], [1.46, 12.49, 35.46], [0.77, 1.6, 34.79], [0.08, 0.32, 33.85], [2.15, 0.96, 32.98], [0.09, 0.32, 32.14], [0.78, 1.6, 31.28], [5.61, 0.96, 30.45], [0.79, 1.61, 29.56], [0.09, 0.33, 28.76], [6.27, 2.15, 27.98], [2.84, 11.85, 44.53], [2.15, 0.96, 44.01], [4.23, 11.21, 43.04], [3.54, 0.32, 42.13], [4.23, 11.21, 41.31], [2.15, 0.96, 40.44], [2.84, 11.85, 39.58], [4.91, 12.49, 38.71], [4.22, 11.21, 37.77], [3.53, 0.32, 37.1], [4.22, 11.21, 35.46], [3.53, 0.32, 34.79], [2.84, 11.85, 33.85], [4.92, 12.49, 32.98], [2.85, 11.84, 32.14], [3.54, 0.32, 31.28], [1.47, 12.48, 30.45], [3.55, 0.33, 29.55], [2.9, 11.85, 28.68], [2.1, 0.89, 27.97], [1.46, 2.88, 44.53], [0.77, 4.8, 44.01], [2.84, 2.24, 43.04], [2.15, 4.16, 42.13], [2.84, 2.24, 41.31], [0.77, 4.8, 40.44], [1.46, 2.88, 39.58], [3.53, 3.52, 38.71], [2.84, 2.24, 37.77], [2.15, 4.16, 37.1], [2.84, 2.24, 35.46], [2.15, 4.16, 34.79], [1.46, 2.88, 33.85], [3.54, 3.52, 32.98], [1.46, 2.89, 32.14], [2.15, 4.17, 31.27], [0.08, 3.52, 30.43], [2.13, 4.15, 29.56], [1.44, 2.84, 28.57], [0.76, 4.74, 28.04], [4.22, 1.6, 44.53], [3.54, 3.52, 44.01], [5.61, 0.96, 43.04], [4.92, 2.88, 42.13], [5.61, 0.96, 41.31], [3.53, 3.52, 40.44], [4.22, 1.6, 39.58], [6.29, 2.24, 38.71], [5.6, 0.96, 37.77], [4.91, 2.88, 37.1], [5.61, 0.96, 35.46], [4.91, 2.88, 34.79], [4.23, 1.6, 33.85], [6.3, 2.24, 32.98], [4.22, 1.6, 32.14], [4.91, 2.89, 31.27], [2.84, 2.24, 30.45], [4.92, 2.87, 29.54], [4.18, 1.61, 28.63], [3.46, 3.49, 28.1]], "relaxed_positions_A": [[4.91, 7.38, 6.76], [0.04, 10.2, 6.67], [1.44, 1.94, 6.86], [1.24, 4.51, 7.4], [4.88, 10.96, 7.16], [6.03, 0.42, 7.45], [2.39, 6.67, 7.42], [3.73, 1.69, 7.87], [0.07, 1.72, 7.74], [3.61, 7.8, 7.63], [0.26, 8.15, 7.53], [6.03, 3.08, 7.66], [3.04, 9.32, 7.64], [1.33, 11.63, 7.83], [4.84, 5.22, 8.14], [4.12, 7.47, 9.17], [3.43, 12.4, 8.84], [0.6, 1.48, 9.28], [2.82, 3.83, 9.08], [0.01, 5.54, 9.19], [5.65, 10.28, 9.47], [2.15, 6.47, 10.2], [5.64, 12.79, 10.19], [0.73, 8.53, 10.14], [4.46, 2.22, 10.41], [3.37, 9.83, 10.36], [3.46, 3.5, 10.57], [6.84, 9.91, 10.52], [6.85, 3.43, 10.67], [0.98, 11.16, 10.49], [4.25, 4.86, 10.97], [2.14, 0.49, 10.93], [5.6, 7.0, 10.97], [2.38, 3.06, 11.72], [3.45, 7.87, 11.87], [6.18, 9.65, 12.01], [4.18, 12.03, 12.04], [0.0, 1.0, 12.18], [1.08, 5.81, 12.33], [1.28, 8.33, 13.1], [4.73, 1.92, 13.1], [6.18, 3.95, 13.11], [2.38, 10.54, 13.4], [3.45, 5.43, 13.44], [0.0, 5.37, 13.48], [3.45, 11.77, 13.48], [0.0, 11.71, 13.52], [5.83, 6.59, 13.55], [2.73, 0.38, 13.85], [1.28, 2.4, 13.85], [4.73, 8.81, 13.85], [4.53, 11.32, 14.62], [3.45, 3.33, 14.78], [0.72, 5.11, 14.92], [2.73, 7.48, 14.94], [0.0, 9.26, 15.08], [5.83, 1.27, 15.24], [2.17, 10.19, 16.01], [5.62, 3.78, 16.01], [0.72, 12.21, 16.01], [4.53, 6.0, 16.31], [3.45, 0.89, 16.34], [3.45, 7.23, 16.38], [0.0, 0.82, 16.38], [0.0, 7.16, 16.43], [1.08, 2.05, 16.46], [4.18, 8.64, 16.76], [2.17, 4.26, 16.76], [5.62, 10.67, 16.76], [2.38, 6.78, 17.53], [3.45, 11.6, 17.69], [6.18, 0.56, 17.83], [4.18, 2.94, 17.85], [0.0, 4.72, 17.99], [1.08, 9.53, 18.15], [1.28, 12.05, 18.92], [4.73, 5.64, 18.92], [6.18, 7.67, 18.92], [2.38, 1.45, 19.22], [3.45, 9.15, 19.25], [0.0, 9.09, 19.29], [3.45, 2.68, 19.29], [0.0, 2.62, 19.33], [5.83, 10.31, 19.37], [2.73, 4.1, 19.66], [1.28, 6.12, 19.67], [4.73, 12.53, 19.67], [4.53, 2.24, 20.44], [3.45, 7.05, 20.59], [0.72, 8.83, 20.73], [2.73, 11.2, 20.76], [0.02, 0.19, 20.89], [5.78, 4.95, 21.15], [2.13, 1.05, 21.91], [5.63, 7.49, 21.83], [0.81, 3.16, 21.77], [4.43, 9.67, 22.2], [3.38, 4.59, 22.18], [3.45, 10.97, 22.2], [0.04, 4.52, 22.22], [6.8, 10.91, 22.25], [1.05, 5.8, 22.26], [4.29, 12.34, 22.46], [2.21, 8.06, 22.49], [5.65, 1.58, 22.54], [2.29, 10.77, 23.33], [3.51, 2.23, 23.68], [6.31, 4.19, 23.7], [4.09, 6.97, 23.69], [0.09, 8.38, 23.75], [0.57, 0.81, 24.09], [1.48, 2.92, 24.97], [4.97, 9.15, 24.85], [6.19, 11.37, 24.67], [2.71, 4.96, 24.63], [3.51, 12.59, 25.06], [6.86, 12.71, 25.31], [3.49, 6.31, 25.06], [0.24, 6.3, 25.08], [5.7, 0.77, 26.14], [2.49, 7.4, 25.77], [1.32, 9.71, 25.43], [4.78, 3.41, 25.46], [4.8, 5.94, 25.96], [3.5, 10.39, 26.15], [1.24, 12.29, 26.27], [5.63, 4.19, 44.58], [4.94, 6.11, 44.07], [0.11, 3.55, 43.09], [6.32, 5.47, 42.18], [0.11, 3.55, 41.36], [4.94, 6.11, 40.49], [5.63, 4.19, 39.63], [0.8, 4.83, 38.77], [0.1, 3.55, 37.82], [6.32, 5.47, 37.16], [0.11, 3.55, 35.51], [6.32, 5.47, 34.85], [5.63, 4.19, 33.9], [0.8, 4.83, 33.03], [5.63, 4.2, 32.18], [6.32, 5.47, 31.28], [4.26, 4.84, 30.45], [6.33, 5.46, 29.52], [5.61, 4.16, 28.6], [4.95, 6.1, 27.93], [0.1, 6.75, 44.58], [6.32, 8.67, 44.07], [1.49, 6.11, 43.09], [0.8, 8.03, 42.18], [1.49, 6.11, 41.36], [6.32, 8.67, 40.49], [0.1, 6.75, 39.63], [2.18, 7.39, 38.77], [1.48, 6.11, 37.82], [0.79, 8.03, 37.16], [1.49, 6.11, 35.51], [0.8, 8.03, 34.85], [0.11, 6.75, 33.9], [2.18, 7.39, 33.03], [0.11, 6.75, 32.17], [0.8, 8.03, 31.28], [5.62, 7.39, 30.44], [0.81, 8.03, 29.52], [0.13, 6.72, 28.55], [6.32, 8.7, 28.07], [2.87, 5.47, 44.58], [2.18, 7.39, 44.07], [4.25, 4.83, 43.09], [3.56, 6.75, 42.18], [4.25, 4.83, 41.36], [2.18, 7.39, 40.49], [2.87, 5.47, 39.63], [4.94, 6.11, 38.77], [4.25, 4.83, 37.82], [3.56, 6.75, 37.16], [4.25, 4.83, 35.51], [3.56, 6.75, 34.85], [2.87, 5.47, 33.9], [4.94, 6.11, 33.03], [2.87, 5.48, 32.17], [3.55, 6.75, 31.28], [1.49, 6.11, 30.44], [3.55, 6.75, 29.5], [2.84, 5.47, 28.61], [2.17, 7.38, 27.9], [5.63, 10.6, 44.58], [4.94, 12.51, 44.07], [0.11, 9.95, 43.09], [6.32, 11.87, 42.18], [0.11, 9.95, 41.36], [4.94, 12.51, 40.49], [5.63, 10.59, 39.63], [0.8, 11.23, 38.77], [0.1, 9.95, 37.82], [6.32, 11.87, 37.16], [0.11, 9.95, 35.51], [6.32, 11.87, 34.85], [5.63, 10.59, 33.9], [0.8, 11.23, 33.03], [5.63, 10.59, 32.19], [6.31, 11.87, 31.32], [4.24, 11.24, 30.47], [6.3, 11.88, 29.6], [5.65, 10.62, 28.64], [5.02, 12.6, 28.02], [1.49, 9.31, 44.58], [0.8, 11.23, 44.07], [2.87, 8.67, 43.09], [2.18, 10.59, 42.18], [2.87, 8.67, 41.36], [0.8, 11.23, 40.49], [1.49, 9.31, 39.63], [3.56, 9.95, 38.77], [2.87, 8.67, 37.82], [2.18, 10.59, 37.16], [2.87, 8.67, 35.51], [2.18, 10.59, 34.85], [1.49, 9.31, 33.9], [3.56, 9.95, 33.03], [1.49, 9.31, 32.17], [2.18, 10.59, 31.29], [0.1, 9.95, 30.47], [2.18, 10.6, 29.53], [1.5, 9.33, 28.56], [0.79, 11.33, 28.06], [4.25, 8.03, 44.58], [3.56, 9.95, 44.07], [5.63, 7.39, 43.09], [4.94, 9.31, 42.18], [5.63, 7.39, 41.36], [3.56, 9.95, 40.49], [4.25, 8.03, 39.63], [6.32, 8.67, 38.77], [5.63, 7.39, 37.82], [4.94, 9.31, 37.16], [5.63, 7.39, 35.51], [4.94, 9.31, 34.85], [4.25, 8.03, 33.9], [6.32, 8.67, 33.03], [4.24, 8.03, 32.17], [4.94, 9.31, 31.3], [2.87, 8.67, 30.42], [4.95, 9.32, 29.56], [4.25, 8.04, 28.6], [3.62, 10.03, 27.89], [0.1, 0.35, 44.58], [6.32, 2.27, 44.07], [1.49, 12.51, 43.09], [0.8, 1.63, 42.18], [1.49, 12.51, 41.36], [6.32, 2.27, 40.49], [0.1, 0.35, 39.63], [2.18, 0.99, 38.77], [1.48, 12.51, 37.82], [0.79, 1.63, 37.16], [1.49, 12.51, 35.51], [0.8, 1.63, 34.85], [0.11, 0.35, 33.9], [2.18, 0.99, 33.03], [0.11, 0.35, 32.19], [0.8, 1.63, 31.32], [5.63, 0.99, 30.48], [0.79, 1.64, 29.59], [0.1, 0.36, 28.76], [6.28, 2.21, 28.02], [2.87, 11.88, 44.58], [2.18, 0.99, 44.07], [4.25, 11.23, 43.09], [3.56, 0.35, 42.18], [4.25, 11.23, 41.36], [2.18, 0.99, 40.49], [2.87, 11.87, 39.63], [4.94, 12.51, 38.77], [4.25, 11.23, 37.82], [3.56, 0.35, 37.16], [4.25, 11.23, 35.51], [3.56, 0.35, 34.85], [2.87, 11.87, 33.9], [4.94, 12.51, 33.03], [2.87, 11.87, 32.18], [3.56, 0.35, 31.31], [1.5, 12.51, 30.46], [3.57, 0.36, 29.57], [2.93, 11.89, 28.69], [2.12, 0.96, 27.99], [1.49, 2.91, 44.58], [0.8, 4.83, 44.07], [2.87, 2.27, 43.09], [2.18, 4.19, 42.18], [2.87, 2.27, 41.36], [0.8, 4.83, 40.49], [1.49, 2.91, 39.63], [3.56, 3.55, 38.77], [2.87, 2.27, 37.82], [2.18, 4.19, 37.16], [2.87, 2.27, 35.51], [2.18, 4.19, 34.85], [1.49, 2.91, 33.9], [3.56, 3.55, 33.03], [1.48, 2.91, 32.19], [2.17, 4.2, 31.31], [0.1, 3.55, 30.48], [2.16, 4.18, 29.59], [1.47, 2.88, 28.66], [0.81, 4.73, 28.04], [4.25, 1.63, 44.58], [3.56, 3.55, 44.07], [5.63, 0.99, 43.09], [4.94, 2.91, 42.18], [5.63, 0.99, 41.36], [3.56, 3.55, 40.49], [4.25, 1.63, 39.63], [6.32, 2.27, 38.77], [5.63, 0.99, 37.82], [4.94, 2.91, 37.16], [5.63, 0.99, 35.51], [4.94, 2.91, 34.85], [4.25, 1.63, 33.9], [6.32, 2.27, 33.03], [4.25, 1.63, 32.19], [4.93, 2.92, 31.31], [2.87, 2.27, 30.49], [4.94, 2.91, 29.58], [4.21, 1.64, 28.66], [3.49, 3.51, 28.13]], "largest_force_eV_per_A": 0.049}, "notes_on_the_results": {"warnings": ["Sr₃SiO₅'s bare levels, and so the dipole, are those of its partly filled plane, and may be far from a real surface's. So may the line-up, where the crystals hardly bond.", "Alone, the slab of Sr₃SiO₅ has rearranged, moving an atom of O by 1.3 Å. Its bare levels are that slab's, and the work is measured against it."]}, "run_times": ["structure search with the learned potential PET-MAD and D3 (326 atoms): 768 s on 16 vCPUs (AMD EPYC).", "r²SCAN+rVV10 potentials and edges of a bulk crystal in our DFT code (36 atoms): 10 s on 16 vCPUs (AMD EPYC).", "HSE06 band edges of a bulk crystal in our DFT code (36 atoms): 8 s on 60 vCPUs (AMD EPYC).", "r²SCAN+rVV10 relaxation of a slab in our DFT code, 5 runs (126 to 326 atoms): 108 to 2,628 s each on 16 vCPUs (Intel Xeon).", "r²SCAN+rVV10 single point of a slab in our DFT code, 2 runs (326 atoms): 533 to 973 s each on 60 vCPUs (AMD EPYC, Intel Xeon).", "r²SCAN+rVV10 single point of a slab in our DFT code, 3 runs (126 to 200 atoms): 108 to 309 s each on 16 vCPUs (Intel Xeon)."]}